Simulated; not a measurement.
{"series": "Competing phases: a (111) superlattice of perovskite CaTiO₃ and another oxide, with 3 and 1 planes of cations in turn, stress-free", "what_changes": "that oxide", "about": "These values are gathered from the members' own records, and the series may have further members that aren't given here. A pair of members is compared in the methods that have both. The methods disagree on it if two put it in opposite orders, each by more than any stated margin, and it's otherwise too close to tell if one is within that margin. Signs are counted likewise. A percentage is null where the mean size is within the margin. Agreement between methods doesn't show that they're right.", "quantities": [{"quantity": "its energy over the compounds into which it could split, in meV per formula unit", "methods_and_checks": ["DFT in VASP at 0 K, in small ordered cells, from structures that the learned potential PET-MAD proposed. Each functional has its own relaxations, but for HSE06, which is on the r²SCAN+rVV10 structures. For such cells it has no check against measurements."], "members": [{"member": "CaHfO₃", "r²SCAN+rVV10": 48.3, "PBEsol": 47.2, "LDA": 49.2, "HSE06": 50.2}, {"member": "CaZrO₃", "r²SCAN+rVV10": 56.0, "PBEsol": 50.8, "LDA": 54.0, "HSE06": 55.9}], "agreement": {"margin": 1.5, "all methods": {"on_each_member's_sign": {"agree": 2, "disagree": 0}, "on_each_pair's_order": {"agree": 1, "disagree": 0}}, "PBEsol against r²SCAN+rVV10": {"on_each_member's_sign": {"agree": 2, "disagree": 0}, "on_each_pair's_order": {"agree": 1, "disagree": 0}, "mean_difference": -3.15, "mean_absolute_difference_as_percent_of_the_mean_size": 6.0, "mean_absolute_difference_in_changes_between_members_as_percent_of_their_mean_size": 53.2}, "LDA against r²SCAN+rVV10": {"on_each_member's_sign": {"agree": 2, "disagree": 0}, "on_each_pair's_order": {"agree": 1, "disagree": 0}, "mean_difference": -0.55, "mean_absolute_difference_as_percent_of_the_mean_size": 2.8, "mean_absolute_difference_in_changes_between_members_as_percent_of_their_mean_size": 37.7}, "HSE06 against r²SCAN+rVV10": {"on_each_member's_sign": {"agree": 2, "disagree": 0}, "on_each_pair's_order": {"agree": 1, "disagree": 0}, "mean_difference": 0.9, "mean_absolute_difference_as_percent_of_the_mean_size": 1.9, "mean_absolute_difference_in_changes_between_members_as_percent_of_their_mean_size": 26.0}}}]}